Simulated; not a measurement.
{"series": "Adsorption of water and the alcohols, ROH, on β-Si₃N₄(10-10) with 4.5 NH₂ and 4.5 NH per nm²", "what_changes": "the group R", "about": "These values are gathered from the members' own records, and the series may have further members that aren't given here. A pair of members is compared in the methods that have both. The methods disagree on it if two put it in opposite orders, each by more than any stated margin, and it's otherwise too close to tell if one is within that margin. Signs are counted likewise. A percentage is null where the mean size is within the margin. Agreement between methods doesn't show that they're right.", "quantities": [{"quantity": "adsorption energy, in eV", "methods_and_checks": ["Plane-wave PAW DFT, with one adsorbate in a periodic slab's cell. A learned potential proposed the poses, r²SCAN+rVV10 relaxed the best, and the other functionals took its lowest structure, which they relaxed again on metals and left as it was elsewhere, so another form may be lower in them. Each value is for the lowest structure found in which the adsorbate stays whole, counted from the clean slab and the free adsorbate, and is negative for binding. A member that reacted in every start, or in effect in its lowest structure, is missing. Reactions weren't searched for and no barrier was calculated, so a member with no remark on a lower product may be only metastable too. Members can also differ in their cell, as each one's coverage shows, and unlike surfaces in their slab's thickness and in how fully they're ended."], "members": [{"member": "H2O", "note": "0.8 per nm²; hydrogen-bonded; its class is unchecked against measurements", "r²SCAN+rVV10": -0.6, "rev-vdW-DF2": -0.57, "RPBE-D3": -0.55, "HSE06-D3": -0.59, "ωB97M-V": -0.54}, {"member": "MeOH", "note": "0.8 per nm²; hydrogen-bonded; its class is unchecked against measurements", "r²SCAN+rVV10": -0.68, "rev-vdW-DF2": -0.65, "RPBE-D3": -0.64, "HSE06-D3": -0.7, "ωB97M-V": -0.64}, {"member": "EtOH", "note": "0.8 per nm²; hydrogen-bonded; its class is unchecked against measurements", "r²SCAN+rVV10": -0.76, "rev-vdW-DF2": -0.73, "RPBE-D3": -0.74, "HSE06-D3": -0.8, "ωB97M-V": -0.74}], "agreement": {"margin": 0.05, "all methods": {"on_each_member's_sign": {"agree": 3, "disagree": 0}, "on_each_pair's_order": {"agree": 3, "disagree": 0}}, "rev-vdW-DF2 against r²SCAN+rVV10": {"on_each_member's_sign": {"agree": 3, "disagree": 0}, "on_each_pair's_order": {"agree": 3, "disagree": 0}, "mean_difference": 0.03, "mean_absolute_difference_as_percent_of_the_mean_size": 4.4, "mean_absolute_difference_in_changes_between_members_as_percent_of_their_mean_size": 0.0}, "RPBE-D3 against r²SCAN+rVV10": {"on_each_member's_sign": {"agree": 3, "disagree": 0}, "on_each_pair's_order": {"agree": 3, "disagree": 0}, "mean_difference": 0.0367, "mean_absolute_difference_as_percent_of_the_mean_size": 5.4, "mean_absolute_difference_in_changes_between_members_as_percent_of_their_mean_size": 18.7}, "HSE06-D3 against r²SCAN+rVV10": {"on_each_member's_sign": {"agree": 3, "disagree": 0}, "on_each_pair's_order": {"agree": 3, "disagree": 0}, "mean_difference": -0.0167, "mean_absolute_difference_as_percent_of_the_mean_size": 3.4, "mean_absolute_difference_in_changes_between_members_as_percent_of_their_mean_size": 31.3}, "ωB97M-V against r²SCAN+rVV10": {"on_each_member's_sign": {"agree": 3, "disagree": 0}, "on_each_pair's_order": {"agree": 3, "disagree": 0}, "mean_difference": 0.04, "mean_absolute_difference_as_percent_of_the_mean_size": 5.9, "mean_absolute_difference_in_changes_between_members_as_percent_of_their_mean_size": 25.0}}}]}